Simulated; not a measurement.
{"material": "R-3m LiPb(10-11) on I4/mmm Ba₂ZrS₄(001)", "family": "metals on semiconductors and insulators", "design": {"substrate": "Ba2ZrS4", "film": "LiPb", "fit": 1}, "method": "One abrupt interface between two stoichiometric slabs in vacuum, at 0 K, with the film strained to the substrate. Indices are on the axes of each space group's standard setting. Each crystal was relaxed beforehand in r²SCAN+rVV10 in VASP. The learned potential PET-MAD ranked its faces and endings, and with D3 chose the arrangement, and but for magnetic metals and some other magnets set the film's thinning and inner displacements and each slab's far face, which DFT holds as they are. r²SCAN+rVV10 in our DFT code (PAW, 480 eV, dipole correction) relaxed up to 6 Å on each side of the interface, and the same atoms of each slab alone, for up to three pairs of endings. The values are those of the pair with the highest work of separation less the cost of its two cuts, which is the potential's less what the bare slabs gain in DFT. Band edges are those of the unstrained bulk crystals in HSE06, plus any spin–orbit shift from r²SCAN in VASP, lined up by the atoms' potentials in each slab's middle, and followed to the interface along any field there.", "check_against_measurements": {"summary": "The barriers were compared with published measurements on 249 pairs, whatever face was measured and with a pair's two barriers related by its measured gap, and were 0.45 eV off for electrons and 0.53 for holes (root mean square), with the largest misses on wide gaps. Their differences between two substrates under one metal beat predicting none, though for electrons only narrowly without the gaps of over 5 eV, but those between two metals on one substrate didn't: they were 0.44 eV off against 0.38, though 70% of those measured at 0.2 eV or more had the right sign. The works were compared with those of 62 pairs, mostly from liquid drops on ceramics or glass and then raised by 28% (the median by which the solid metals' calculated surface energies exceed their liquids' measured surface tensions), and were 0.76 J/m² too high on average, most of all on nitrides, SiC and diamond, and their differences were worse than predicting none (1.04 against 0.54 J/m²). The dipole is unchecked. Where two metals' barriers were calculated to differ by 0.65 eV or more, the measured difference was typically a third of that, so a ranking of metals is the calculation's, and may not hold in real contacts. The 25 electron barriers that were calculated at 0.6 eV or less, with 1.5 eV or more for holes, were 0.5 eV too low on average. About a fifth of the library was added after this comparison: most of its magnets, ordered alloys and semimetals, every crystal of over 24 atoms, and those with Pr, Nd or a noble gas. Eleven electron barriers with those metals, seven of them Cr's, were then 0.77 eV off, or 0.43 without Cr on BN, which was 2.2 eV too low. Three more were stopped unfinished.", "properties": {"electron barrier": {"bar": "missed, with an error in a change of substrate of 0.63 eV, against a bar of 0.40 and 1.31 for predicting no change", "least_change_taken_as_resolved": "0.65 eV"}, "hole barrier": {"bar": "missed, with an error in a change of substrate of 0.80 eV, against a bar of 0.40 and 1.71 for predicting no change", "least_change_taken_as_resolved": "0.8 eV"}}, "failed": {"a barrier's change between two metals on one substrate": "an error of 0.44 eV, against a bar of 0.40 and 0.38 for predicting no change", "work of separation": "an error in a change of 1.04 J/m², against a bar of 0.45 and 0.54 for predicting no change"}}, "known_limit": "Against measurements of liquid metals on crystals with a gap, this method's works of separation did worse than predicting no change. They are those of ideal, clean faces, and can be many times the measured ones, above all on diamond, SiC and nitrides. Our DFT code often warns that a k-mesh, which is shifted off Γ, lacks the crystal's symmetry. For 107 bulk crystals with that warning, the HSE06 gaps were within 0.1 eV of VASP's. Its effect on the slabs is untested.", "warnings": ["Nothing tests how far the two crystals would react in time, or whether this interface could be grown. Other faces, endings or oxygen contents can give very different values."], "caution": "Some of these results are doubtful; see the notes after them.", "substrate": {"formula": "Ba2ZrS4", "space_group": "I4/mmm", "lattice_lengths_A": [4.958, 4.958, 15.764], "face": "(001)", "cells_in_the_ending": 1, "outer_planes_before_relaxing": "S, Ba at 0.3 Å, ZrS₂ at 2.6 Å", "on_the_relaxed_bare_face": "each element's outermost atom lies at a depth of 0.0 Å for S, 0.4 Å for Ba and 2.5 Å for Zr", "hse06_gap_eV": 1.36, "r2scan_rvv10_gap_without_spin_orbit_coupling_eV": 0.9, "spin_orbit_coupling_included": true, "bare_ionisation_energy_eV": 4.93, "bare_electron_affinity_eV": 3.57}, "film": {"formula": "LiPb", "space_group": "R-3m", "lattice_lengths_A": [4.973, 4.973, 6.115], "face": "(10-11)", "cells_in_the_ending": 1, "outer_planes_before_relaxing": "Li, Pb at 1.8 Å", "on_the_relaxed_bare_face": "each element's outermost atom lies at a depth of 0.0 Å for Li and 1.5 Å for Pb", "note": "The lattice lengths are the unstrained crystal's, and the bare levels the strained film's.", "bare_work_function_eV": 2.8}, "fit": "2 cells of LiPb(10-11) on 1 of Ba₂ZrS₄(001), with [10-1-2] along [010], in 24.6 Å² and 37 atoms; the film is strained by −0.3% and −0.6% in the plane and +0.7% along its normal", "values": {"electron_barrier_eV": -0.74, "hole_barrier_eV": 2.1, "work_of_separation_J_per_m2": 0.87, "shortest_distance_across_A": 2.4, "interface_dipole_eV": -0.03}, "standard_errors": {"electron_barrier_eV": 0.74, "hole_barrier_eV": 0.74, "interface_dipole_eV": 0.74}, "definitions": {"electron_barrier_eV": "The substrate's conduction edge less the Fermi level.", "hole_barrier_eV": "The Fermi level less the substrate's valence edge.", "work_of_separation_J_per_m2": "The energy to part the interface into two relaxed slabs, with the film still strained.", "shortest_distance_across_A": "The shortest distance between an atom of the substrate and one of the film.", "interface_dipole_eV": "How far joining raises the film's levels against the substrate's, from where a common vacuum level puts them.", "standard_errors": "Rough allowances for tied endings, a field in a slab, charge in r²SCAN's bands or a semimetal's gap on the k-mesh. They aren't statistical, and leave out the method's own error."}, "search": ["the learned potential PET-MAD, with D3's dispersion, relaxed 32 placings of 2 pairs of endings, and has a work of separation of 1.01 J/m² for this one", "Ba₂ZrS₄ ends, before relaxing and in one cell of its face, in S, Ba at 0.3 Å, ZrS₂ at 2.6 Å", "LiPb ends, before relaxing and in one cell of its face, in Li, Pb at 1.8 Å"], "other_endings": ["in the same DFT with LiPb ending in Pb, Li at 1.8 Å, which ranks 0.34 J/m² behind: electron barrier −0.29 eV, hole barrier 1.65 eV, dipole +0.80 eV and work of separation 0.55 J/m², with a bare work function of 4.08 eV for LiPb and Pb–S nearest across (its joined cell's furthest atom, of Pb, moved 0.36 Å; less sure, for charge in r²SCAN's own bands and a negative barrier)"], "bonding": "shortest distance across 2.40 Å (Li–S, the film's atom first); contacts within 1.17 times their covalent radii and 0.7 Å of both atoms' shortest: Li–S 8.1 per nm² at 2.40 Å", "structure": {"cell_A": [[4.958, 0.0, 0.0], [0.0, 4.958, 0.0], [0.0, 0.0, 48.0]], "symbols": "S Ba Zr S S Ba S S Ba Zr S S Ba S S Ba Zr S S Ba S Pb Li Pb Li Pb Li Pb Li Pb Li Pb Li Pb Li Pb Li", "substrate_atoms": 21, "positions_from_the_learned_potential_A": [[4.95, 4.95, 6.57], [2.49, 2.48, 7.01], [0.0, 4.96, 9.11], [2.48, 4.96, 9.14], [0.01, 2.48, 9.14], [2.48, 2.48, 11.38], [0.0, 0.0, 11.72], [2.48, 2.48, 14.45], [0.0, 0.0, 14.79], [2.48, 2.48, 17.03], [4.96, 2.48, 17.03], [2.48, 4.96, 17.03], [4.96, 4.96, 19.26], [2.48, 2.48, 19.61], [4.96, 4.96, 22.33], [2.48, 2.48, 22.67], [4.96, 4.95, 24.84], [2.48, 4.96, 24.95], [4.96, 2.48, 24.94], [2.48, 2.48, 26.97], [4.96, 4.96, 27.55], [3.67, 3.67, 41.43], [1.2, 3.67, 39.68], [3.68, 3.67, 38.06], [1.2, 3.67, 36.31], [3.69, 3.67, 34.54], [1.16, 3.74, 32.81], [3.53, 3.52, 31.06], [0.9, 4.0, 29.54], [1.19, 1.19, 41.43], [3.68, 1.19, 39.68], [1.2, 1.19, 38.06], [3.68, 1.19, 36.31], [1.21, 1.19, 34.54], [3.76, 1.13, 32.8], [1.37, 1.37, 31.06], [4.0, 0.9, 29.54]], "relaxed_positions_A": [[4.95, 4.95, 6.57], [2.49, 2.48, 7.01], [0.0, 4.96, 9.11], [2.48, 4.96, 9.14], [0.01, 2.48, 9.14], [2.48, 2.48, 11.38], [0.0, 0.0, 11.72], [2.48, 2.48, 14.45], [0.0, 0.0, 14.79], [2.48, 2.48, 17.03], [4.96, 2.48, 17.03], [2.48, 4.96, 17.03], [4.96, 4.96, 19.26], [2.48, 2.48, 19.61], [4.96, 4.96, 22.33], [2.48, 2.48, 22.67], [4.96, 4.96, 24.85], [2.48, 4.96, 24.93], [4.96, 2.48, 24.93], [2.49, 2.48, 26.91], [4.95, 4.95, 27.57], [3.67, 3.68, 41.51], [1.2, 3.68, 39.76], [3.68, 3.68, 38.15], [1.21, 3.68, 36.4], [3.69, 3.68, 34.63], [1.15, 3.74, 32.91], [3.53, 3.52, 31.15], [0.91, 3.99, 29.58], [1.19, 1.21, 41.51], [3.68, 1.21, 39.76], [1.2, 1.2, 38.15], [3.68, 1.2, 36.4], [1.21, 1.2, 34.63], [3.75, 1.14, 32.91], [1.37, 1.36, 31.16], [3.99, 0.9, 29.58]], "largest_force_eV_per_A": 0.009}, "notes_on_the_results": {"warnings": ["The Fermi level has reached r²SCAN's own conduction band, whose carriers hold it back, so the barriers are less sure. The edges are read just behind the relaxed atoms.", "A negative barrier's size isn't reliable, since the edges were corrected after the charge had settled, and the k-mesh misses the band's extremum. It means that there is little or no barrier, and that the other is about the gap."]}, "run_times": ["structure search with the learned potential PET-MAD and D3 (37 atoms): 100 s on 16 vCPUs (Intel Xeon).", "r²SCAN+rVV10 potentials and edges of a bulk crystal in our DFT code (7 atoms): 7 s on 16 vCPUs (AMD EPYC).", "HSE06 band edges of a bulk crystal in our DFT code (7 atoms): 10 s on 16 vCPUs (AMD EPYC).", "r²SCAN+rVV10 relaxation of a slab in our DFT code, 5 runs (16 to 37 atoms): 26 to 103 s each on 16 vCPUs (AMD EPYC, Intel Xeon).", "r²SCAN+rVV10 single point of a slab in our DFT code, 5 runs (16 to 37 atoms): 9 to 114 s each on 16 vCPUs (AMD EPYC, Intel Xeon)."]}